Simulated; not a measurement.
{"material": "I4/mcm AgAuF₄(110) on I-42d MgSiAs₂(110)", "family": "junctions of semiconductors and insulators", "design": {"substrate": "MgSiAs2", "film": "AgAuF4", "fit": 1}, "method": "One abrupt interface between two stoichiometric slabs in vacuum, at 0 K, with the film strained to the substrate. Indices are on the axes of each space group's standard setting. Each crystal was relaxed beforehand in r²SCAN+rVV10 in VASP. The learned potential PET-MAD ranked its faces and endings, and with D3 chose the arrangement, and but for magnetic metals and some other magnets set the film's thinning and inner displacements and each slab's far face, which DFT holds as they are. r²SCAN+rVV10 in our DFT code (PAW, 480 eV, dipole correction) relaxed up to 6 Å on each side of the interface, and the same atoms of each slab alone, for up to three pairs of endings. The values are those of the pair with the highest work of separation less the cost of its two cuts, which is the potential's less what the bare slabs gain in DFT. Band edges are those of the unstrained bulk crystals in HSE06, plus any spin–orbit shift from r²SCAN in VASP, lined up by the atoms' potentials in each slab's middle, and followed to the interface along any field there.", "check_against_measurements": {"summary": "The valence offsets were compared with published measurements on 103 pairs, whatever face was measured, and the conduction offsets on 40, many of them derived from measured gaps. They were 0.91 and 0.93 eV off (root mean square). Half of the valence offsets were within 0.38 eV, but 19 missed by over 1 eV, and the worst by 3.9 eV. Sorted afterwards, those with a face that is said to be made neutral by a partly filled plane, or with a warning of a field, did no better than predicting no change, and those with a gap of over 6 eV were about 1.2 eV off. The work and the dipole are unchecked. About a fifth of the library was added after this comparison: most of its magnets, ordered alloys and semimetals, every crystal of over 24 atoms, and those with Pr, Nd or a noble gas.", "properties": {"valence offset": {"bar": "missed, with a mean error in a change of 0.92 eV, against a bar of 0.35 and 1.76 for predicting no change", "least_change_taken_as_resolved": "0.95 eV"}, "conduction offset": {"bar": "missed, with a mean error in a change of 0.70 eV, against a bar of 0.35 and 1.42 for predicting no change", "least_change_taken_as_resolved": "0.95 eV"}}}, "known_limit": "Our DFT code often warns that a k-mesh, which is shifted off Γ, lacks the crystal's symmetry. For 107 bulk crystals with that warning, the HSE06 gaps were within 0.1 eV of VASP's. Its effect on the slabs is untested.", "warnings": ["Nothing tests how far the two crystals would react in time, or whether this interface could be grown. Other faces, endings or oxygen contents can give very different values."], "caution": "Some of these results are doubtful; see the notes after them.", "substrate": {"formula": "MgSiAs2", "space_group": "I-42d", "lattice_lengths_A": [5.901, 5.901, 10.67], "face": "(110)", "cells_in_the_ending": 1, "outer_planes_before_relaxing": "MgSiAs, As at 0.3 Å, MgSiAs at 2.2 Å, As at 2.4 Å", "on_the_relaxed_bare_face": "each element's outermost atom lies at a depth of 0.0 Å for As, 0.8 Å for Mg and 0.9 Å for Si", "hse06_gap_eV": 1.76, "r2scan_rvv10_gap_without_spin_orbit_coupling_eV": 1.47, "spin_orbit_coupling_included": true, "bare_ionisation_energy_eV": 5.51, "bare_electron_affinity_eV": 3.75}, "film": {"formula": "AgAuF4", "space_group": "I4/mcm", "lattice_lengths_A": [5.623, 5.623, 10.803], "face": "(110)", "cells_in_the_ending": 1, "outer_planes_before_relaxing": "Ag, F₂ at 0.6 Å, Au₂F₄ at 2.0 Å (the cut goes through a plane of Ag₂, and leaves it partly filled, with Ag)", "on_the_relaxed_bare_face": "each element's outermost atom lies at a depth of 0.0 Å for Ag, 0.2 Å for F and 1.5 Å for Au", "note": "The lattice lengths are the unstrained crystal's, and the bare levels the strained film's.", "hse06_gap_eV": 2.3, "r2scan_rvv10_gap_without_spin_orbit_coupling_eV": 1.03, "spin_orbit_coupling_included": true, "bare_ionisation_energy_eV": 6.89, "bare_electron_affinity_eV": 4.59}, "fit": "1 cell of AgAuF₄(110) on 1 of MgSiAs₂(110), with [1-11] along [1-11], in 44.5 Å² and 116 atoms; the film is strained by +4.9% and −1.2% in the plane and −1.1% along its normal", "values": {"valence_offset_eV": -1.46, "conduction_offset_eV": -0.92, "work_of_separation_J_per_m2": 2.27, "shortest_distance_across_A": 1.61, "interface_dipole_eV": -0.09, "alignment": "staggered (type II), with the lower conduction edge in AgAuF₄ and the higher valence edge in MgSiAs₂"}, "standard_errors": {}, "definitions": {"valence_offset_eV": "The film's valence edge less the substrate's.", "conduction_offset_eV": "The film's conduction edge less the substrate's.", "work_of_separation_J_per_m2": "The energy to part the interface into two relaxed slabs, with the film still strained.", "shortest_distance_across_A": "The shortest distance between an atom of the substrate and one of the film.", "interface_dipole_eV": "How far joining raises the film's levels against the substrate's, from where a common vacuum level puts them."}, "search": ["the learned potential PET-MAD, with D3's dispersion, relaxed 32 placings, and has a work of separation of 2.32 J/m² for this one", "MgSiAs₂ ends, before relaxing and in one cell of its face, in MgSiAs, As at 0.3 Å, MgSiAs at 2.2 Å, As at 2.4 Å", "AgAuF₄ ends, before relaxing and in one cell of its face, in Ag, F₂ at 0.6 Å, Au₂F₄ at 2.0 Å (the cut goes through a plane of Ag₂, and leaves it partly filled, with Ag)"], "other_endings": [], "bonding": "shortest distance across 1.61 Å (F–Si, the film's atom first); contacts within 1.17 times their covalent radii and 0.7 Å of both atoms' shortest: F–Si 2.2 per nm² at 1.61 Å, F–Mg 4.5 per nm² at 1.88–1.96 Å, Au–As 2.2 per nm² at 2.43 Å, Ag–As 4.5 per nm² at 2.55–2.56 Å", "structure": {"cell_A": [[6.773, 0.0, 0.0], [-1.632, 6.573, 0.0], [0.0, 0.0, 60.48]], "symbols": "As Mg Si As As Mg Si As As Mg Si As As Mg Si As As Mg Si As As Mg Si As As Mg Si As As Mg Si As As Mg Si As As Mg Si As As Mg Si As Ag F F Au Au F F F F F F Ag Ag F F Au Au F F F F F F Ag Ag F F Au Au F F F F F F Ag Ag F F Au Au F F F F F F Ag Ag F F Au Au F F F F F F Ag Ag F F Au Au F F F F F F Ag", "substrate_atoms": 44, "positions_from_the_learned_potential_A": [[2.39, 0.63, 7.42], [2.84, 3.06, 8.21], [-1.13, 6.44, 8.3], [5.25, 4.17, 7.85], [5.78, 0.91, 9.75], [3.32, 0.01, 9.84], [-0.79, 3.27, 9.91], [1.44, 4.01, 10.15], [4.84, 3.98, 11.87], [5.12, 6.57, 12.03], [2.59, 3.29, 12.05], [2.43, 0.93, 12.16], [1.61, 4.23, 13.96], [-0.82, 3.29, 14.11], [3.39, -0.0, 14.11], [5.63, 0.7, 14.27], [2.24, 0.7, 16.05], [2.57, 3.29, 16.2], [0.0, 0.0, 16.2], [5.0, 4.23, 16.35], [5.81, 0.94, 18.14], [1.75, 6.57, 18.29], [-0.82, 3.29, 18.29], [1.43, 3.99, 18.44], [4.81, 3.99, 20.22], [0.0, 0.0, 20.37], [2.57, 3.29, 20.37], [2.43, 0.94, 20.52], [1.61, 4.23, 22.31], [-0.82, 3.29, 22.46], [3.39, -0.0, 22.46], [5.63, 0.7, 22.61], [2.25, 0.69, 24.42], [2.61, 3.27, 24.49], [6.75, 0.0, 24.58], [5.02, 4.22, 24.63], [5.89, 0.88, 26.59], [3.3, 0.14, 26.84], [-0.76, 3.25, 26.52], [1.46, 4.1, 26.62], [4.93, 3.89, 28.47], [4.88, 6.37, 29.3], [2.63, 3.37, 28.51], [2.06, 1.19, 29.08], [2.44, 4.17, 53.06], [0.28, 3.53, 52.9], [4.62, 4.79, 52.92], [-0.94, 4.16, 51.51], [3.25, 0.88, 51.22], [3.01, 2.8, 51.22], [1.86, 5.53, 51.23], [1.34, 0.55, 51.25], [5.16, 1.22, 51.24], [4.67, 4.86, 50.11], [0.21, 3.48, 50.1], [-0.13, 0.88, 49.39], [2.44, 4.17, 49.26], [4.37, 0.03, 48.69], [2.15, 1.72, 48.69], [3.26, 0.88, 47.33], [-0.95, 4.17, 47.33], [-1.07, 6.13, 47.33], [5.96, 2.21, 47.34], [3.89, 3.82, 47.33], [0.98, 4.51, 47.34], [2.2, 1.71, 45.92], [4.31, 0.06, 45.92], [2.44, 4.17, 45.37], [-0.13, 0.89, 45.37], [0.11, 3.35, 44.81], [4.77, 5.0, 44.81], [-0.95, 4.16, 43.4], [3.25, 0.88, 43.4], [3.14, 2.84, 43.4], [1.75, 5.49, 43.41], [1.32, 0.54, 43.4], [5.19, 1.22, 43.4], [4.77, 4.99, 41.99], [0.11, 3.35, 41.98], [-0.13, 0.88, 41.43], [2.44, 4.17, 41.43], [4.32, 0.06, 40.88], [2.2, 1.71, 40.87], [3.26, 0.88, 39.47], [-0.95, 4.17, 39.46], [-1.07, 6.13, 39.46], [5.96, 2.21, 39.47], [3.89, 3.82, 39.46], [0.98, 4.51, 39.47], [2.2, 1.71, 38.05], [4.31, 0.06, 38.05], [2.44, 4.17, 37.5], [-0.13, 0.89, 37.5], [0.11, 3.35, 36.95], [4.77, 5.0, 36.94], [-0.95, 4.16, 35.53], [3.25, 0.88, 35.53], [3.14, 2.84, 35.53], [1.75, 5.49, 35.54], [1.32, 0.54, 35.53], [5.19, 1.22, 35.54], [4.73, 4.98, 34.12], [0.18, 3.29, 34.2], [-0.13, 0.78, 33.62], [2.31, 4.29, 33.53], [4.4, 0.0, 32.75], [1.86, 1.1, 32.35], [3.33, 0.7, 31.1], [5.53, 4.1, 31.73], [5.2, 6.0, 31.16], [5.87, 2.19, 32.01], [3.63, 3.64, 31.67], [0.66, 4.51, 31.75], [2.14, 4.44, 29.61], [4.79, 0.41, 29.68], [-0.01, 2.57, 29.71]], "relaxed_positions_A": [[2.39, 0.63, 7.42], [2.84, 3.06, 8.21], [-1.13, 6.44, 8.3], [5.25, 4.17, 7.85], [5.78, 0.91, 9.75], [3.32, 0.01, 9.84], [-0.79, 3.27, 9.91], [1.44, 4.01, 10.15], [4.84, 3.98, 11.87], [5.12, 6.57, 12.03], [2.59, 3.29, 12.05], [2.43, 0.93, 12.16], [1.61, 4.23, 13.96], [-0.82, 3.29, 14.11], [3.39, 0.0, 14.11], [5.63, 0.7, 14.27], [2.24, 0.7, 16.05], [2.57, 3.29, 16.2], [0.0, 0.0, 16.2], [5.0, 4.23, 16.35], [5.81, 0.94, 18.14], [1.75, 6.57, 18.29], [-0.82, 3.29, 18.29], [1.43, 3.99, 18.44], [4.81, 3.99, 20.22], [0.0, 0.0, 20.37], [2.57, 3.29, 20.37], [2.43, 0.94, 20.52], [1.61, 4.23, 22.31], [-0.82, 3.29, 22.46], [3.39, 0.0, 22.46], [5.63, 0.7, 22.61], [2.25, 0.69, 24.43], [2.61, 3.26, 24.48], [6.76, -0.0, 24.57], [5.01, 4.22, 24.64], [5.91, 0.89, 26.6], [3.33, 0.14, 26.81], [-0.76, 3.26, 26.53], [1.45, 4.1, 26.63], [4.91, 3.88, 28.49], [4.86, 6.35, 29.28], [2.61, 3.37, 28.52], [2.06, 1.17, 29.1], [2.43, 4.13, 53.03], [0.26, 3.5, 52.87], [4.6, 4.75, 52.88], [-0.96, 4.13, 51.48], [3.24, 0.85, 51.19], [2.99, 2.77, 51.19], [1.85, 5.5, 51.2], [1.33, 0.51, 51.21], [5.14, 1.19, 51.2], [4.65, 4.82, 50.08], [0.2, 3.45, 50.07], [-0.14, 0.84, 49.36], [2.42, 4.13, 49.23], [4.35, -0.0, 48.65], [2.13, 1.69, 48.66], [3.24, 0.84, 47.3], [-0.97, 4.13, 47.3], [-1.08, 6.09, 47.29], [5.94, 2.17, 47.31], [3.87, 3.79, 47.3], [0.97, 4.47, 47.3], [2.19, 1.67, 45.89], [4.3, 0.03, 45.88], [2.43, 4.13, 45.33], [-0.15, 0.85, 45.33], [0.1, 3.31, 44.78], [4.76, 4.96, 44.77], [-0.96, 4.13, 43.37], [3.24, 0.85, 43.36], [3.12, 2.81, 43.36], [1.74, 5.46, 43.37], [1.3, 0.5, 43.36], [5.17, 1.19, 43.37], [4.76, 4.96, 41.95], [0.09, 3.31, 41.95], [-0.14, 0.85, 41.4], [2.42, 4.14, 41.4], [4.3, 0.03, 40.85], [2.19, 1.68, 40.84], [3.24, 0.84, 39.43], [-0.97, 4.13, 39.43], [-1.08, 6.09, 39.43], [5.94, 2.17, 39.44], [3.87, 3.79, 39.43], [0.97, 4.47, 39.44], [2.19, 1.67, 38.02], [4.3, 0.03, 38.01], [2.43, 4.13, 37.47], [-0.15, 0.85, 37.47], [0.1, 3.31, 36.91], [4.76, 4.96, 36.91], [-0.96, 4.13, 35.5], [3.24, 0.85, 35.5], [3.12, 2.81, 35.5], [1.74, 5.46, 35.51], [1.3, 0.5, 35.5], [5.17, 1.19, 35.5], [4.7, 4.97, 34.14], [0.17, 3.26, 34.19], [-0.15, 0.76, 33.55], [2.3, 4.26, 33.51], [4.39, 0.01, 32.81], [1.92, 1.24, 32.38], [3.33, 0.72, 31.12], [5.53, 4.14, 31.72], [5.21, 6.04, 31.19], [5.84, 2.23, 32.0], [3.63, 3.7, 31.69], [0.65, 4.56, 31.81], [2.11, 4.41, 29.65], [4.76, 0.34, 29.74], [-0.04, 2.52, 29.65]], "largest_force_eV_per_A": 0.038}, "notes_on_the_results": {"warnings": ["AgAuF₄'s bare levels, and so the dipole, are those of its partly filled plane, and may be far from a real surface's. So may the line-up, where the crystals hardly bond.", "The joined cell has rearranged, moving an atom of F in AgAuF₄ by 2.8 Å, and another search could end elsewhere.", "The crystals have begun to react or mix, and the values include that. These atoms have lost at least half of their shortest bonds to their own crystal, and are bonded to the other: 1 F of AgAuF₄ (from Au to Si)."]}, "run_times": ["structure search with the learned potential PET-MAD and D3 (116 atoms): 489 s on 16 vCPUs (AMD EPYC).", "r²SCAN+rVV10 potentials and edges of a bulk crystal in our DFT code, 2 runs (8 to 12 atoms): 5 to 14 s each on 16 vCPUs (AMD EPYC, Intel Xeon).", "HSE06 band edges of a bulk crystal in our DFT code, 2 runs (8 to 12 atoms): 8 to 16 s each on 16 vCPUs (AMD EPYC).", "r²SCAN+rVV10 relaxation of a slab in our DFT code, 3 runs (44 to 116 atoms): 111 to 914 s each on 16 vCPUs (Intel Xeon).", "r²SCAN+rVV10 single point of a slab in our DFT code, 3 runs (44 to 116 atoms): 47 to 241 s each on 16 vCPUs (Intel Xeon)."]}